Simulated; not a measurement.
{"formula": "Y3CmS6", "space_group": "P2_1/m", "property": "Bader charges", "method": {"name": "r²SCAN, with Bader's analysis of the density", "program": "our DFT code", "known_error": "In our tests on over 100 crystals, our DFT code's and VASP's mean charges of an element differed by 0.01 e in the median, and by about 0.3 e at most, in perchlorates, where our DFT code's match a calculation with all the electrons."}, "notes": ["Sites are numbered by element in the order of the structure's list, and are given only where an element's atoms differ by 0.05 e or more.", "A Bader charge is not an oxidation state: in a salt it's usually smaller, and in an alloy it also counts how the atoms share the space.", "Our own script averages the atoms' charges, and gives any maximum of the density on a bond between two like atoms of a non-metal or metalloid to those atoms.", "The values leave out spin–orbit coupling.", "The remaining notes are on the crystal's structure and ground state.", "Nearly all the compounds of Cm from which the hull is built are copies of like elements' compounds, so a missing competing phase is likelier than usual.", "The gap in r²SCAN is typically 20 to 30% too narrow, by our tests.", "r²SCAN can choose the wrong magnetic order, or give one to a crystal that really has none."], "structure": {"cell": {"a": 11.057, "b": 3.974, "c": 11.326, "beta": 108.68}, "sites": [["Y", "2e", 0.0634, 0.25, 0.1679], ["Y", "2e", 0.3387, 0.25, 0.9148], ["Y", "2e", 0.8186, 0.25, 0.4972], ["Cm", "2e", 0.4533, 0.25, 0.3077], ["S", "2e", 0.0229, 0.25, 0.388], ["S", "2e", 0.1032, 0.25, 0.9388], ["S", "2e", 0.3866, 0.25, 0.5375], ["S", "2e", 0.5818, 0.25, 0.904], ["S", "2e", 0.6933, 0.25, 0.2491], ["S", "2e", 0.7597, 0.25, 0.7254]], "relaxed_in": "r²SCAN", "starting_structure": "a guess, made by putting other elements into another crystal's structure, with its cell estimated from like compounds, by learned potentials and a fit to DFT's volumes"}, "values": {"mean_charges_e": {"Y": 2.04, "Cm": 1.89, "S": -1.34}, "charges_of_unlike_sites_e": {"S1": -1.33, "S2": -1.38, "S3": -1.28, "S4": -1.36, "S5": -1.32, "S6": -1.34}, "mean_basin_volumes_Å3": {"Y": 14.5, "Cm": 19.4, "S": 28.8}}, "ground_state": {"method": "r²SCAN", "program": "our DFT code", "energy_above_hull_meV_per_atom": 0, "magnetic_order": "antiferromagnetic"}, "run_times": {"this_property": ["Our DFT code, r²SCAN single point with Bader charges (20 atoms, 90 k-points, spin-polarised): 75 s on 16 vCPUs (Intel Xeon)."]}}